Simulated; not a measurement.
{"formula": "CaIrIn6", "space_group": "P4/mmm", "property": "Bader charges", "method": {"name": "r²SCAN, with Bader's analysis of the density", "program": "our DFT code", "known_error": "In our tests on over 100 crystals, our DFT code's and VASP's mean charges of an element differed by 0.01 e in the median, and by about 0.3 e at most, in perchlorates, where our DFT code's match a calculation with all the electrons."}, "notes": ["Sites are numbered by element in the order of the structure's list, and are given only where an element's atoms differ by 0.05 e or more.", "A Bader charge is not an oxidation state: in a salt it's usually smaller, and in an alloy it also counts how the atoms share the space.", "Our own script averages the atoms' charges, and gives any maximum of the density on a bond between two like atoms of a non-metal or metalloid to those atoms.", "Electrons between the atoms, as in an electride, count as an atom's unless the density has a maximum there.", "The values leave out spin–orbit coupling."], "structure": {"cell": {"a": 4.544, "c": 9.731}, "sites": [["Ca", "1a", 0, 0, 0], ["Ir", "1b", 0, 0, 0.5], ["In", "2h", 0.5, 0.5, 0.1417], ["In", "4i", 0, 0.5, 0.3409]], "relaxed_in": "r²SCAN", "starting_structure": "a guess, made by putting other elements into a known structure and scaling its cell"}, "values": {"mean_charges_e": {"Ca": 1.4, "Ir": -1.33, "In": -0.01}, "charges_of_unlike_sites_e": {"In1": -0.69, "In2": 0.33}, "mean_basin_volumes_Å3": {"Ca": 17.3, "Ir": 25.2, "In": 26.4}}, "ground_state": {"method": "r²SCAN", "program": "our DFT code", "energy_above_hull_meV_per_atom": 53, "magnetic_order": "none"}, "run_times": {"this_property": ["Our DFT code, r²SCAN single point with Bader charges (8 atoms, 432 k-points): 22 s on 4 vCPUs (AMD EPYC)."]}}